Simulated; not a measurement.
{"material": "amorphous As₁₆Si₈Te₇₆", "family": "chalcogenide glasses", "design": {"Ge": 0, "As": 16, "Sb": 0, "Si": 8, "Ga": 0, "chalcogens": {"Te": 100}}, "nominal_atomic_percent": {"As": 16, "Si": 8, "Te": 76.0}, "method": "One small cell of this glass, which a learned potential quenched from the melt. r²SCAN-D3 in the DFT code relaxed the atoms without spin, in a cell whose volume the potential had set, and HSE06 was run on the result. A gap lies between a cell's highest filled and lowest empty levels at Γ. The gap without tail states leaves about four orbitals per hundred atoms out of each band. The formation energy is from the elements' crystals, with no correction. The quench is many orders of magnitude faster than any real melt's, and the glass has no hydrogen or pores, so a deposited film may be denser or lighter. This composition may crystallise or unmix when it is really melted. In tests r²SCAN-D3 lowered the potential's resting cells by 20 to 75 meV/atom, so the potential's structures are approximate.", "check_against_measurements": "None of these values has been checked against measurements.", "atoms_in_the_cell": {"As": 14, "Si": 6, "Te": 62}, "shows_crystalline_order": false, "formation_energy_ev_per_atom": 0.086, "r2scan_gap_ev": 0.074, "r2scan_gap_without_tail_states_ev": 1.08, "hse06_gap_ev": 0.184, "hse06_gap_without_tail_states_ev": 1.44, "relaxation": {"converged": true, "steps": 31, "energy_change_ev": -3.837, "largest_force_left_ev_per_angstrom": 0.036}, "structure_from_the_learned_potential": {"cubic_cell_side_angstrom": 14.156, "positions_angstrom": {"As": [[2.914, 10.821, 10.41], [5.67, 6.072, 10.922], [5.902, 1.717, 14.123], [1.687, 4.457, 6.536], [1.277, 4.848, 9.009], [1.689, 13.788, 8.842], [9.295, 1.644, 0.108], [8.597, 12.33, 6.984], [6.64, 4.536, 9.146], [12.42, 14.008, 13.482], [12.316, 2.909, 1.654], [13.62, 9.218, 9.691], [11.216, 0.674, 1.351], [10.48, 6.794, 5.329]], "Si": [[4.542, 9.97, 3.556], [14.064, 13.391, 2.813], [7.012, 12.29, 5.183], [8.053, 1.006, 9.387], [8.836, 13.856, 12.949], [7.035, 13.268, 8.516]], "Te": [[10.358, 9.356, 6.02], [2.335, 6.844, 3.529], [8.941, 4.813, 2.406], [10.723, 8.652, 2.194], [13.953, 2.036, 12.988], [12.804, 10.531, 5.533], [1.884, 1.828, 6.331], [7.612, 9.767, 13.316], [12.047, 3.533, 11.689], [13.271, 13.807, 9.485], [2.023, 10.149, 3.865], [8.088, 8.15, 1.403], [10.887, 3.402, 3.838], [3.599, 1.104, 1.013], [11.699, 5.74, 7.437], [4.472, 7.132, 7.179], [13.557, 6.788, 3.964], [4.318, 4.458, 6.452], [7.483, 9.193, 8.701], [5.528, 10.339, 5.862], [0.249, 12.63, 0.445], [9.784, 8.39, 10.092], [4.928, 8.78, 12.855], [1.823, 11.272, 8.068], [6.153, 4.859, 0.467], [7.915, 6.706, 6.158], [6.83, 11.471, 10.307], [11.402, 10.65, 9.899], [7.075, 4.604, 4.584], [8.889, 2.419, 7.468], [12.157, 8.829, 14.016], [2.724, 3.001, 10.153], [3.431, 10.71, 14.144], [2.942, 13.359, 11.118], [0.746, 10.217, 11.795], [8.23, 11.755, 3.091], [10.73, 4.803, 13.901], [5.476, 11.599, 1.866], [6.364, 2.355, 10.636], [7.504, 1.064, 1.935], [2.188, 4.754, 1.705], [0.255, 1.761, 2.917], [9.976, 11.793, 13.781], [4.889, 0.012, 7.533], [9.994, 0.192, 10.74], [4.049, 3.023, 2.954], [13.954, 7.236, 6.705], [7.882, 5.612, 12.463], [9.151, 5.001, 9.817], [12.717, 6.994, 10.837], [1.914, 12.898, 4.299], [6.328, 13.567, 12.692], [12.855, 2.299, 8.756], [11.899, 12.424, 3.677], [4.053, 4.459, 12.3], [5.069, 7.636, 2.764], [2.817, 7.029, 9.422], [5.799, 0.346, 4.907], [13.928, 6.712, 0.585], [9.909, 0.258, 6.058], [13.276, 1.739, 5.93], [0.925, 6.317, 12.226]]}}, "structure_relaxed_by_dft": {"cubic_cell_side_angstrom": 14.156, "positions_angstrom": {"As": [[2.698, 10.457, 11.171], [5.385, 5.848, 10.511], [6.069, 2.299, 14.101], [1.791, 4.33, 6.307], [1.609, 4.699, 8.786], [1.39, 12.875, 8.58], [9.282, 1.55, 0.1], [8.217, 11.83, 7.154], [6.665, 4.392, 8.822], [12.573, 0.204, 13.362], [12.241, 2.852, 1.763], [13.313, 9.772, 9.525], [11.241, 0.636, 1.296], [10.661, 7.435, 5.683]], "Si": [[4.388, 10.095, 3.512], [0.008, 13.584, 2.706], [6.678, 12.311, 5.417], [8.202, 0.812, 9.328], [8.813, 13.797, 12.856], [7.001, 13.018, 8.798]], "Te": [[11.037, 9.864, 6.674], [2.167, 6.935, 3.284], [8.919, 4.542, 2.782], [10.779, 8.934, 2.425], [13.766, 2.546, 12.881], [13.255, 11.017, 5.529], [2.012, 1.696, 6.405], [7.383, 9.67, 13.644], [11.671, 3.862, 11.627], [13.261, 13.195, 9.817], [1.866, 10.084, 3.179], [8.676, 7.75, 1.097], [11.158, 3.49, 4.082], [3.673, 1.53, 0.647], [11.586, 5.685, 7.437], [4.56, 7.391, 6.141], [13.547, 6.777, 3.7], [4.38, 4.587, 5.856], [7.161, 8.866, 9.095], [4.686, 10.775, 5.95], [0.43, 13.053, 0.256], [9.532, 8.267, 10.453], [4.912, 8.264, 13.65], [1.421, 10.288, 8.105], [6.113, 4.903, 0.665], [8.085, 7.545, 6.147], [6.648, 11.269, 10.632], [10.595, 10.775, 10.814], [7.757, 4.943, 5.232], [9.145, 1.863, 7.249], [12.61, 9.317, 0.419], [3.129, 2.71, 9.54], [3.193, 10.403, 13.781], [2.997, 13.043, 10.692], [0.121, 10.586, 11.802], [7.844, 11.599, 3.318], [10.524, 5.657, 13.49], [5.408, 11.88, 2.065], [6.728, 2.402, 10.577], [7.402, 1.109, 1.864], [2.402, 4.888, 1.482], [0.265, 1.945, 2.913], [10.015, 11.623, 13.516], [4.746, 13.863, 7.973], [10.141, 0.359, 10.832], [3.888, 3.027, 2.998], [13.975, 6.963, 6.47], [7.794, 5.443, 12.685], [9.139, 5.1, 9.368], [13.351, 7.115, 10.059], [1.923, 12.804, 4.137], [6.345, 13.691, 12.502], [13.154, 1.732, 9.054], [11.998, 12.57, 3.481], [3.944, 4.088, 11.839], [5.309, 7.752, 3.335], [3.289, 6.762, 9.143], [5.762, 0.521, 5.468], [13.56, 6.662, 0.189], [10.097, 13.537, 6.492], [13.379, 1.682, 6.307], [1.032, 6.912, 12.084]]}}, "run_times": ["a learned potential's quench at 0.5 K/ps in LAMMPS, 4 melts to a run, 4 runs (400 atoms): 4,935 to 6,932 s each on 4 vCPUs (AMD EPYC, Intel Xeon).", "a learned potential's quench of 6 small cells in LAMMPS (77 atoms): 183 s on 4 vCPUs (AMD EPYC).", "r²SCAN-D3 relaxation, 6 runs (77 to 82 atoms): 195 to 509 s each on 16 vCPUs (AMD EPYC, Intel Xeon).", "r²SCAN-D3 single point, 6 runs (77 to 82 atoms): 10 to 20 s each on 16 vCPUs (AMD EPYC, Intel Xeon).", "HSE06 single point, 6 runs (77 to 82 atoms): 38 to 60 s each on 16 vCPUs (AMD EPYC, Intel Xeon)."]}